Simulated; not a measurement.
{"title": "S dissolved in CuAl₂, between its sites and at its vacancies", "series": ["Light impurities in CuAl₂, at Al vacancies", "Light impurities in CuAl₂, at Cu vacancies", "Light impurities in CuAl₂, between the sites", "S in intermetallic compounds, at vacancies", "S in intermetallic compounds, between the sites"], "method": "Plane-wave PAW DFT in VASP 6.6.1, in a neutral periodic cell of the ideal crystal, of fixed size, with no spin–orbit coupling. The supercells have no spin, though PBEsol tested the guest's main structures for a moment. The learned potentials PET-MAD-S 1.6 and PET-OMat-S 1.0 proposed structures and shaped the optimiser's steps, and give none of the values. r²SCAN relaxed them with quicker settings: a coarse 2×2×2 k-mesh, a smearing of 0.2 eV, a cutoff of 400 eV, and softer PAW datasets, some with fewer semicore shells. Those also gave the guest's force constants, by central differences with the host held still. Its final energies are single points at 500 eV, with the recommended or harder datasets, on a 5×5×5 mesh in the coarse mesh's density (Harris's energy), extrapolated from a smearing of 0.1 eV to none. For those each structure was given any symmetry that it had within 0.1 Å, and stretched to those datasets' lattice, which was relaxed at 800 eV. r²SCAN+rVV10, PBEsol and RPBE gave single points at those structures on the coarse mesh, stretched to each one's own lattice (for r²SCAN+rVV10 only to first order, by the pressure), and take r²SCAN's correction for the mesh and its force constants. Each relaxed its own gases and elements.", "search": "Each potential relaxed the guest from starts all over the crystal and within 2.8 Å of each vacancy, and shook the lowest forms. Forms with a neighbour of another element in the vacancy, and the guest at that neighbour's site, were also sought. r²SCAN screened the unlike low ones by single points, and relaxed the likeliest. A lower form can be missed, and the guest meets no other defect or guest. Twenty random cases were searched again, harder and from another seed but with the same potentials. They gave no lower interstitial, and one trap that was 0.04 eV lower. ", "definitions": "A solution energy is that of putting one guest atom in the crystal, in the lowest form found, and is positive where that costs energy. It's static unless it has the zero-point energies, of the guest and the gas alone. At a vacancy the guest may take the empty site or lie beside it, and the removed atom joins its own pure element (face-centred cubic Al; face-centred cubic Cu), so those energies are lower in a crystal that is poor in that element, and the sites are not for one equilibrium. A binding energy is that gained when an interstitial guest meets a vacancy that is already there. A solubility is the guests per host atom in equilibrium with 1 bar of each named gas, for an ideal gas and guests that don't meet. Above about −2 it only says how far the guest's activity must fall for the solution to be dilute, and any compound that the guest forms with the host would cap it. Values at a temperature count the guest's own harmonic vibrations and its equivalent places, but not the host's vibrations, expansion, melting or changes of phase, which can be worth a decade or two. A relaxation volume is the defect's swelling of the crystal at a fixed shape: the rise in the cell's pressure times its volume, over the bulk modulus for an even scaling of the perfect crystal. A free crystal's can differ much where the crystal is anisotropic or its atoms shift under pressure, and a small one even in sign. The strain energy is roughly what the even swelling would release, and hasn't been taken off.", "known_errors": "We found no sound measurement for this sort of guest and host, so these values are unchecked. In tests, a still finer mesh moved solution and binding energies by up to 0.07 eV (6%) in eight cases, harder datasets at 600 eV by up to 0.04 eV (1%) in six, and a self-consistent density moved five solution energies by up to 0.03 eV (1%). Seventeen metals' vacancies were within 3% of a second program's. The fine mesh's own correction can be 0.6 eV (20 to 60%), so the other methods, which borrow it, aren't wholly independent. The cell's size wasn't tested. Relaxation volumes come from the coarse mesh, and were up to 12% off for five interstitials, and probably about 20% for copper's vacancy, though one doubtful test gave 50%.", "host": {"name": "CuAl₂", "structure": "the θ phase", "space_group": "I4/mcm (140)", "r²SCAN lattice constants, Å": [5.994, 5.994, 4.793], "r²SCAN bulk modulus, under a uniform stretch with no relaxation, GPa": 113, "supercell": "96 sites, about 12 Å or more from their images", "formation energy, eV per atom": {"r²SCAN": -0.16, "r²SCAN+rVV10": -0.15, "PBEsol": -0.17, "RPBE": -0.15}, "r²SCAN mean Bader charges, e": {"Cu": -2.06, "Al": 1.03}}, "forms": {"as an interstitial": {"solution energy, eV": {"from S₂ gas": {"static": {"r²SCAN": -0.21, "r²SCAN+rVV10": -0.34, "PBEsol": -0.34, "RPBE": -0.05}, "with zero-point energies": {"r²SCAN": -0.18, "r²SCAN+rVV10": -0.31, "PBEsol": -0.31, "RPBE": -0.02}}, "from H₂S, leaving H₂": {"static": {"r²SCAN": 0.61, "r²SCAN+rVV10": 0.47, "PBEsol": 0.62, "RPBE": 0.72}, "with zero-point energies": {"r²SCAN": 0.53, "r²SCAN+rVV10": 0.39, "PBEsol": 0.55, "RPBE": 0.65}}}, "agreement": "r²SCAN, r²SCAN+rVV10, PBEsol and RPBE put the static solution energy from S₂ gas from -0.34 to -0.05 eV, a spread of 138% of r²SCAN's value.", "log₁₀ of the solubility in this form": {"under S₂": {"100 °C": {"r²SCAN": -3.0, "r²SCAN+rVV10": -1.2, "PBEsol": -1.2, "RPBE": -5.2}, "400 °C": {"r²SCAN": -4.1, "r²SCAN+rVV10": -3.1, "PBEsol": -3.1, "RPBE": -5.3}, "800 °C": {"r²SCAN": -4.5, "r²SCAN+rVV10": -3.9, "PBEsol": -3.9, "RPBE": -5.3}}, "under H₂S and H₂": {"100 °C": {"r²SCAN": -10.9, "r²SCAN+rVV10": -9.1, "PBEsol": -11.1, "RPBE": -12.5}, "400 °C": {"r²SCAN": -7.4, "r²SCAN+rVV10": -6.4, "PBEsol": -7.5, "RPBE": -8.3}, "800 °C": {"r²SCAN": -5.7, "r²SCAN+rVV10": -5.0, "PBEsol": -5.8, "RPBE": -6.2}}}, "r²SCAN's lowest form": {"form": "The guest lies 1.81 Å from the nearest site, which is one of Al.", "guest's nearest atoms' distances, Å": {"Al": [2.27, 2.27, 2.27, 2.27]}, "guest's Bader charge, e": -1.82, "guest's Bader volume, Å³": 22.4, "quanta of the guest's vibrations, meV": [38, 38, 39], "relaxation volume, Å³": 24.5, "strain energy of the fixed cell, eV": 0.15, "atoms around the guest (x y z from it, Å)": "Al 1.32 -1.32 1.30; Al -1.32 1.32 1.30; Al -1.32 -1.32 -1.30; Al 1.32 1.32 -1.30; Cu 3.11 0.00 0.00; Cu -3.11 0.00 0.00; Cu 0.00 3.11 0.00; Cu 0.00 -3.11 0.00; Al 2.14 2.14 1.27; Al -2.14 -2.14 1.27; Al 2.14 -2.14 -1.27; Al -2.14 2.14 -1.27"}}, "at the Al vacancy": {"lone vacancy's formation energy, eV": {"r²SCAN": 1.35, "r²SCAN+rVV10": 1.43, "PBEsol": 1.52, "RPBE": 1.31}, "solution energy, with the making of the vacancy, eV": {"from S₂ gas": {"static": {"r²SCAN": -0.15, "r²SCAN+rVV10": -0.29, "PBEsol": -0.32, "RPBE": 0.06}, "with zero-point energies": {"r²SCAN": -0.13, "r²SCAN+rVV10": -0.27, "PBEsol": -0.3, "RPBE": 0.08}}, "from H₂S, leaving H₂": {"static": {"r²SCAN": 0.66, "r²SCAN+rVV10": 0.52, "PBEsol": 0.64, "RPBE": 0.83}, "with zero-point energies": {"r²SCAN": 0.57, "r²SCAN+rVV10": 0.43, "PBEsol": 0.55, "RPBE": 0.74}}}, "binding energy, eV": {"static": {"r²SCAN": 1.29, "r²SCAN+rVV10": 1.38, "PBEsol": 1.5, "RPBE": 1.2}, "with zero-point energies": {"r²SCAN": 1.31, "r²SCAN+rVV10": 1.39, "PBEsol": 1.51, "RPBE": 1.21}}, "agreement": "r²SCAN, r²SCAN+rVV10, PBEsol and RPBE put the static binding energy from 1.20 to 1.50 eV, a spread of 23% of r²SCAN's value.", "log₁₀ of the vacancies per host atom that would trap half of the guests": {"100 °C": {"r²SCAN": -18.7, "r²SCAN+rVV10": -19.8, "PBEsol": -21.4, "RPBE": -17.4}, "400 °C": {"r²SCAN": -10.9, "r²SCAN+rVV10": -11.5, "PBEsol": -12.4, "RPBE": -10.1}, "800 °C": {"r²SCAN": -7.3, "r²SCAN+rVV10": -7.6, "PBEsol": -8.2, "RPBE": -6.8}}, "in r²SCAN": {"form": "The guest lies 1.15 Å from the nearest site, which is one of Al. Site with no atom of its own within 0.7 Å: Al (1.2 Å from the guest).", "guest's nearest atoms' distances, Å": {"Al": [2.35, 2.35, 2.4, 2.79], "Cu": [2.54, 2.54]}, "guest's Bader charge, e": -1.58, "guest's Bader volume, Å³": 22.6, "quanta of the guest's vibrations, meV": [26, 28, 32], "relaxation volume, Å³": 7.1, "strain energy of the fixed cell, eV": 0.01, "atoms around the guest (x y z from it, Å)": "Al -1.66 -0.59 -1.55; Al 0.59 1.66 -1.55; Al -1.54 1.54 1.02; Cu 2.48 0.51 -0.21; Cu -0.51 -2.48 -0.21; Al 1.65 -1.65 -1.54; Al 1.60 2.64 1.03; Al -2.64 -1.60 1.03; Cu -0.56 -2.53 2.18; Cu 2.53 0.56 2.18"}}, "at the Cu vacancy": {"lone vacancy's formation energy, eV": {"r²SCAN": 1.16, "r²SCAN+rVV10": 1.17, "PBEsol": 1.15, "RPBE": 1.02}, "solution energy, with the making of the vacancy, eV": {"from S₂ gas": {"static": {"r²SCAN": 0.4, "r²SCAN+rVV10": 0.26, "PBEsol": 0.22, "RPBE": 0.51}, "with zero-point energies": {"r²SCAN": 0.43, "r²SCAN+rVV10": 0.28, "PBEsol": 0.25, "RPBE": 0.53}}, "from H₂S, leaving H₂": {"static": {"r²SCAN": 1.22, "r²SCAN+rVV10": 1.08, "PBEsol": 1.19, "RPBE": 1.28}, "with zero-point energies": {"r²SCAN": 1.13, "r²SCAN+rVV10": 0.99, "PBEsol": 1.1, "RPBE": 1.19}}}, "binding energy, eV": {"static": {"r²SCAN": 0.54, "r²SCAN+rVV10": 0.56, "PBEsol": 0.59, "RPBE": 0.45}, "with zero-point energies": {"r²SCAN": 0.56, "r²SCAN+rVV10": 0.58, "PBEsol": 0.6, "RPBE": 0.47}}, "agreement": "r²SCAN, r²SCAN+rVV10, PBEsol and RPBE put the static binding energy from 0.45 to 0.59 eV, a spread of 26% of r²SCAN's value.", "log₁₀ of the vacancies per host atom that would trap half of the guests": {"100 °C": {"r²SCAN": -9.1, "r²SCAN+rVV10": -9.4, "PBEsol": -9.7, "RPBE": -7.9}, "400 °C": {"r²SCAN": -5.8, "r²SCAN+rVV10": -6.0, "PBEsol": -6.1, "RPBE": -5.1}, "800 °C": {"r²SCAN": -4.3, "r²SCAN+rVV10": -4.4, "PBEsol": -4.5, "RPBE": -3.9}}, "in r²SCAN": {"form": "The guest lies 1.16 Å from the nearest site, which is one of Al. Site with no atom of its own within 0.7 Å: Al (1.2 Å from the guest). An atom of Al (2.5 Å from the guest) stands on a site of Cu.", "guest's nearest atoms' distances, Å": {"Al": [2.34, 2.38, 2.39, 2.47, 2.97], "Cu": [2.5]}, "guest's Bader charge, e": -1.74, "guest's Bader volume, Å³": 23.0, "quanta of the guest's vibrations, meV": [26, 31, 33], "relaxation volume, Å³": 13.9, "strain energy of the fixed cell, eV": 0.05, "atoms around the guest (x y z from it, Å)": "Al 0.59 1.59 1.61; Al -1.59 1.46 -1.00; Al -1.66 -0.53 1.63; Al -0.46 -2.42 0.18; Cu 2.46 0.42 0.25; Al 1.76 -1.73 1.66; Al 1.57 2.56 -1.00; Cu 2.50 0.47 -2.15; Al -2.74 -1.65 -1.03; Cu -0.61 -2.65 -2.15; Cu -0.54 3.43 0.25"}}}, "run_times": ["a perfect crystal, relaxed in r²SCAN in VASP, 4 runs (1 to 6 atoms): 50 to 1,471 s each on 32 vCPUs (AMD EPYC, Intel Xeon).", "a perfect crystal, relaxed in PBEsol in VASP, 3 runs (1 to 6 atoms): 27 to 657 s each on 32 vCPUs (AMD EPYC).", "a perfect crystal, relaxed in RPBE in VASP, 3 runs (1 to 6 atoms): 27 to 984 s each on 32 vCPUs (AMD EPYC, Intel Xeon).", "a perfect crystal, relaxed in r²SCAN+rVV10 in VASP, 3 runs (1 to 6 atoms): 52 to 1,586 s each on 32 vCPUs (AMD EPYC, Intel Xeon).", "a reference gas, relaxed in r²SCAN in VASP, with its vibrations, 3 runs (2 to 3 atoms): 197 to 384 s each on 16 vCPUs (AMD EPYC).", "a reference gas, relaxed in PBEsol in VASP, with its vibrations, 3 runs (2 to 3 atoms): 159 to 232 s each on 16 vCPUs (AMD EPYC).", "a reference gas, relaxed in RPBE in VASP, with its vibrations, 3 runs (2 to 3 atoms): 90 to 222 s each on 16 vCPUs (AMD EPYC, Intel Xeon).", "a reference gas, relaxed in r²SCAN+rVV10 in VASP, with its vibrations, 3 runs (2 to 3 atoms): 550 to 1,131 s each on 16 vCPUs (AMD EPYC, Intel Xeon).", "single points in r²SCAN and r²SCAN+rVV10 in VASP, with Bader charges by critic2, and r²SCAN's levels on the fine mesh, 8 runs (95 to 97 atoms): 1,627 to 5,117 s each on 32 vCPUs (AMD EPYC, Intel Xeon).", "a PBEsol single point in VASP, on the coarse mesh, 8 runs (95 to 97 atoms): 329 to 577 s each on 16 vCPUs (AMD EPYC, Intel Xeon).", "a RPBE single point in VASP, on the coarse mesh, 8 runs (95 to 97 atoms): 374 to 648 s each on 16 vCPUs (AMD EPYC).", "a search for forms and paths with the learned potential PET-MAD-S 1.6, which only proposes structures (97 atoms): 808 s on 8 vCPUs (AMD EPYC).", "a search for forms and paths with the learned potential PET-OMat-S 1.0, which only proposes structures (97 atoms): 589 s on 8 vCPUs (AMD EPYC).", "the choice of the next runs, with any further paths from the learned potential PET-MAD-S 1.6, 4 runs: 2 s each on 4 vCPUs (AMD EPYC, Intel Xeon).", "a r²SCAN single point in VASP, to screen a proposed structure, 32 runs (95 to 97 atoms): 330 to 1,288 s each on 16 vCPUs (AMD EPYC, Intel Xeon).", "a r²SCAN relaxation in VASP, with the guest's force constants, 4 runs (96 to 97 atoms): 1,273 to 2,403 s each on 32 vCPUs (AMD EPYC, Intel Xeon).", "a r²SCAN search for a saddle in VASP, with the guest's force constants and a descent to its ends, 2 runs (97 atoms): 3,900 to 5,132 s each on 32 vCPUs (AMD EPYC).", "PBEsol single points in VASP, with and without spin, 4 runs (96 to 97 atoms): 970 to 1,175 s each on 16 vCPUs (AMD EPYC).", "a search for single sites' forms with the learned potential PET-MAD-S 1.6, which only proposes structures, 2 runs (95 atoms): 163 to 310 s each on 4 vCPUs (AMD EPYC).", "a search for single sites' forms with the learned potential PET-OMat-S 1.0, which only proposes structures, 2 runs (95 atoms): 153 to 224 s each on 4 vCPUs (AMD EPYC).", "a r²SCAN relaxation in VASP, 2 runs (95 atoms): 719 to 794 s each on 32 vCPUs (AMD EPYC, Intel Xeon).", "a search for the guest's forms at a vacancy with the learned potential PET-MAD-S 1.6, which only proposes structures, 4 runs (96 atoms): 140 to 211 s each on 8 vCPUs (AMD EPYC, Intel Xeon).", "a search for the guest's forms at a vacancy with the learned potential PET-OMat-S 1.0, which only proposes structures, 2 runs (96 atoms): 114 to 141 s each on 8 vCPUs (AMD EPYC)."]}